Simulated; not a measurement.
{"title": "Ordered monolayers of R–SH (R = dodecyl) on bare Cu(100)", "method": "Plane-wave PAW DFT in VASP 6.6.1, at 0 K with no vibrations. rev-vdW-DF2 relaxed the structures, and r²SCAN+rVV10, optB88-vdW and BEEF-vdW are single points on those. The three vdW-DFs use VASP's recommended PAW datasets at 500 eV, and r²SCAN+rVV10 harder ones at 600 eV. The single points have real-space projectors, a dipole correction and on a metal a finer mesh of k-points than the relaxations. Smearing is Gaussian, of 0.15 eV on a metal and otherwise 0.03, and energies are extrapolated to none. At each density, rigid molecules with extended chains were packed from random starts, the learned potential PET-MAD-S with D3 relaxed and varied the best of those, and DFT relaxed the lowest few. The free molecule is the lowest of up to four conformers, with its chain extended.", "known_errors": "This kind of calculation missed our marks against measured monolayers, each of which was compared at its measured density, or else at the one with the lowest energy per molecule. For 33 layers the change of work function was off by 0.5 to 0.6 eV (69 to 87%, by the functional), mostly too negative, which is about as poor as guessing one value. Only 8 of those were measured from a clean face, and there rev-vdW-DF2 was off by 0.4 eV (56%). The tilts of 22 were off by 23° (109%), mostly too large. The thicknesses of 13 were off by 18%, and the densities of 18 by 19%, both mostly too small. The energies are unchecked. A second, harder search of 55 random layers found a packing over 0.1 eV lower for 3 of them, by up to 0.3 eV (16%). It moved their changes of work function, which depend strongly on the packing, by about 0.14 eV (12%) on average, and by up to 1.6 eV. Finer k-points moved 16 layers' energies by at most 0.02 eV (0.3% on average). The layer is a perfect crystal with at most three molecules in its cell, on a flat face. So small a cell can space the heads unevenly, which overstates a layer's crowding. A real layer has disordered chains, domains and pinholes, and may rebuild the face, as thiolates do on Cu, Ag and Au by binding adatoms. The search started from the stated form of the head, with acidic protons free to move, so another form may be lower. No barrier to forming the layer, or to its falling apart, was calculated. The energies leave out the entropy that a gas loses on binding, and any solvent, so they don't by themselves say which density forms. ", "face": {"name": "bare Cu(100)", "made": "The slab was cut from the bulk crystal, with 4 atomic layers. The lowest 2 are held at the bulk's places. It keeps the lattice constants of r²SCAN+rVV10, and was relaxed again in each layer's own cell."}, "molecule": {"formula": "C₁₂H₂₆S", "smiles": "SCCCCCCCCCCCC", "R": "dodecyl"}, "equation": "R–SH → RS* + ½ H₂", "notation": "* marks what is on the face, and a negative energy is downhill from the clean face and the gas. A tilt is from the face's normal, and the thickness runs from the clean face's highest atom to each molecule's highest, both other than H, and is averaged over the cell's molecules. The change of work function is that of the vacuum level over the face, against that under the slab.", "layers": [{"molecules_per_nm²": 5.26, "area_per_molecule_Å²": 19.0, "molecules_in_the_cell": 2, "k_points": "6×9", "energy_of_the_equation_per_molecule_eV": {"rev-vdW-DF2": -2.33, "r²SCAN+rVV10": -2.64, "optB88-vdW": -2.7, "BEEF-vdW": -1.62}, "energy_per_area_in_rev-vdW-DF2_eV_per_nm²": -12.2, "work_function_of_the_clean_slab_eV": {"rev-vdW-DF2": 4.82, "r²SCAN+rVV10": 4.66, "optB88-vdW": 4.85, "BEEF-vdW": 4.74}, "tilt_of_each_tail_degrees": [27, 30], "thickness_Å": 15.3, "gauche_bonds_within_the_cell's_tails": 0, "each_molecule's_bonds_to_the_face_Å": ["S–Cu 2.28, S–Cu 2.33, S–Cu 2.34, S–Cu 2.38", "S–Cu 2.25, S–Cu 2.27, S–Cu 2.58, S–Cu 2.62"], "packings_relaxed_with_the_potential": 78, "DFT's_other_packings_above_it_eV_per_molecule": [0.03, 0.03]}, {"molecules_per_nm²": 4.51, "area_per_molecule_Å²": 22.2, "molecules_in_the_cell": 2, "k_points": "5×7", "energy_of_the_equation_per_molecule_eV": {"rev-vdW-DF2": -2.36, "r²SCAN+rVV10": -2.66, "optB88-vdW": -2.7, "BEEF-vdW": -1.82}, "energy_per_area_in_rev-vdW-DF2_eV_per_nm²": -10.6, "work_function_of_the_clean_slab_eV": {"rev-vdW-DF2": 4.81, "r²SCAN+rVV10": 4.65, "optB88-vdW": 4.85, "BEEF-vdW": 4.73}, "tilt_of_each_tail_degrees": [36, 38], "thickness_Å": 14.2, "gauche_bonds_within_the_cell's_tails": 0, "each_molecule's_bonds_to_the_face_Å": ["S–Cu 2.34, S–Cu 2.34, S–Cu 2.35, S–Cu 2.37", "S–Cu 2.26, S–Cu 2.32, S–Cu 2.36, S–Cu 2.46"], "packings_relaxed_with_the_potential": 80, "DFT's_other_packings_above_it_eV_per_molecule": [0.0, 0.11]}, {"molecules_per_nm²": 3.94, "area_per_molecule_Å²": 25.4, "molecules_in_the_cell": 1, "k_points": "8×9", "energy_of_the_equation_per_molecule_eV": {"rev-vdW-DF2": -2.41, "r²SCAN+rVV10": -2.7, "optB88-vdW": -2.76, "BEEF-vdW": -1.8}, "energy_per_area_in_rev-vdW-DF2_eV_per_nm²": -9.5, "work_function_of_the_clean_slab_eV": {"rev-vdW-DF2": 4.82, "r²SCAN+rVV10": 4.66, "optB88-vdW": 4.84, "BEEF-vdW": 4.73}, "tilt_of_each_tail_degrees": [47], "thickness_Å": 12.3, "gauche_bonds_within_the_cell's_tails": 0, "each_molecule's_bonds_to_the_face_Å": ["S–Cu 2.31, S–Cu 2.33, S–Cu 2.38, S–Cu 2.55"], "packings_relaxed_with_the_potential": 67, "DFT's_other_packings_above_it_eV_per_molecule": [0.03, 0.1]}], "between_the_densities": {"molecules_per_nm²_with_the_lowest_energy_per_molecule": {"rev-vdW-DF2": 3.94, "r²SCAN+rVV10": 3.94, "optB88-vdW": 3.94, "BEEF-vdW": 4.51}, "one_density_is_within_0.05_eV_of_the_lowest_in_every_method": true, "energy_of_each_added_molecule_eV": {"from 3.94 to 4.51 per nm²": {"rev-vdW-DF2": -2.0, "r²SCAN+rVV10": -2.4, "optB88-vdW": -2.3, "BEEF-vdW": -2.0}, "from 4.51 to 5.26 per nm²": {"rev-vdW-DF2": -2.1, "r²SCAN+rVV10": -2.5, "optB88-vdW": -2.7, "BEEF-vdW": -0.4}}, "note": "An added molecule's energy is a small difference between two layers, which magnifies their errors several times."}, "structure_of_one_layer": {"molecules_per_nm²": 4.51, "cell_Å": [[-7.552, 2.518, 0.0], [-2.518, -5.035, 0.0], [0.0, 0.0, 42.0]], "atoms_Å": ["Cu -6.29 -1.26 1.00 held", "Cu -5.04 0.00 2.78 held", "Cu -3.78 1.27 4.60", "Cu -5.02 -2.50 6.48", "Cu -6.29 1.26 1.00 held", "Cu -7.55 -2.52 2.78 held", "Cu -6.30 -1.25 4.68", "Cu -5.06 -0.03 6.50", "Cu -3.78 -1.26 1.00 held", "Cu -2.52 0.00 2.78 held", "Cu -3.79 -3.78 4.63", "Cu -2.56 -2.48 6.41", "Cu -3.78 1.26 1.00 held", "Cu -5.04 -2.52 2.78 held", "Cu -3.79 -1.27 4.65", "Cu -2.48 -0.05 6.45", "Cu -1.26 -1.26 1.00 held", "Cu 0.00 0.00 2.78 held", "Cu -8.79 -1.28 4.60", "Cu -7.55 0.04 6.50", "Cu -3.78 -3.78 1.00 held", "Cu -2.52 -2.52 2.78 held", "Cu -1.25 -1.24 4.64", "Cu -0.02 -0.02 6.47", "Cu -8.81 -1.26 1.00 held", "Cu -7.55 0.00 2.78 held", "Cu -6.29 1.25 4.67", "Cu -7.53 -2.53 6.52", "S -6.26 -3.83 7.98", "C -6.74 -3.64 9.77", "C -6.21 -2.35 10.38", "C -6.62 -2.19 11.85", "C -6.14 -0.88 12.47", "C -6.59 -0.70 13.93", "C -6.10 0.61 14.56", "C -6.57 0.80 16.00", "C -6.05 2.09 16.64", "C -6.53 2.29 18.08", "C -5.99 3.56 18.73", "C -6.46 3.76 20.17", "C -5.90 5.02 20.82", "H -6.37 -4.53 10.30", "H -7.85 -3.66 9.78", "H -6.57 -1.49 9.78", "H -5.10 -2.33 10.30", "H -7.72 -2.25 11.93", "H -6.23 -3.04 12.44", "H -5.03 -0.83 12.43", "H -6.51 -0.03 11.87", "H -7.70 -0.74 13.97", "H -6.23 -1.55 14.53", "H -6.45 1.47 13.94", "H -5.00 0.64 14.52", "H -6.24 -0.06 16.61", "H -7.67 0.80 16.03", "H -4.94 2.09 16.62", "H -6.36 2.96 16.03", "H -6.23 1.41 18.69", "H -7.63 2.31 18.10", "H -6.28 4.44 18.13", "H -4.88 3.54 18.71", "H -6.18 2.87 20.77", "H -7.57 3.79 20.19", "H -6.17 5.92 20.24", "H -4.80 4.98 20.88", "H -6.28 5.16 21.85", "S -1.42 -3.66 7.96", "C -1.94 -3.23 9.69", "C -1.46 -1.86 10.12", "C -1.87 -1.58 11.57", "C -1.34 -0.26 12.13", "C -1.77 -0.02 13.57", "C -1.23 1.28 14.18", "C -1.69 1.49 15.62", "C -1.15 2.78 16.25", "C -1.63 2.99 17.69", "C -1.09 4.26 18.33", "C -1.59 4.47 19.77", "C -1.05 5.76 20.40", "H -1.54 -4.02 10.34", "H -3.04 -3.30 9.69", "H -1.87 -1.09 9.44", "H -0.36 -1.80 10.02", "H -2.98 -1.59 11.64", "H -1.52 -2.40 12.22", "H -0.24 -0.25 12.07", "H -1.69 0.58 11.49", "H -2.88 -0.01 13.63", "H -1.45 -0.88 14.20", "H -1.55 2.14 13.56", "H -0.13 1.27 14.14", "H -1.38 0.63 16.24", "H -2.80 1.51 15.65", "H -0.04 2.76 16.23", "H -1.45 3.65 15.63", "H -1.33 2.11 18.30", "H -2.74 3.00 17.70", "H -1.38 5.14 17.71", "H 0.01 4.24 18.33", "H -1.30 3.60 20.38", "H -2.70 4.49 19.76", "H -1.34 6.64 19.81", "H 0.05 5.74 20.46", "H -1.44 5.90 21.42"]}, "run_times": ["rev-vdW-DF2 relaxation of a molecule in VASP, with the learned potential PET-MAD-S choosing the steps, 2 runs (39 atoms): 254 to 431 s each on 32 vCPUs (AMD EPYC).", "single points of a molecule in VASP, in rev-vdW-DF2, optB88-vdW, BEEF-vdW (39 atoms): 370 s on 32 vCPUs (AMD EPYC).", "single points of a molecule in VASP, in r²SCAN+rVV10 (39 atoms): 375 s on 32 vCPUs (AMD EPYC).", "rev-vdW-DF2 relaxation of a molecule in VASP, with the learned potential PET-MAD-S choosing the steps (2 atoms): 160 s on 8 vCPUs (AMD EPYC).", "single points of a molecule in VASP, in rev-vdW-DF2, optB88-vdW, BEEF-vdW (2 atoms): 206 s on 8 vCPUs (AMD EPYC).", "single points of a molecule in VASP, in r²SCAN+rVV10 (2 atoms): 183 s on 8 vCPUs (AMD EPYC).", "search over packings with the learned potential PET-MAD-S and D3, 2 runs (100 to 104 atoms): 614 to 890 s each on 32 vCPUs (AMD EPYC).", "rev-vdW-DF2 relaxation in VASP, with the learned potential PET-MAD-S choosing the steps, 10 runs (54 to 104 atoms): 1,191 to 11,709 s each on 32 vCPUs (AMD EPYC, Intel Xeon).", "rev-vdW-DF2 relaxation in VASP, with the learned potential PET-MAD-S choosing the steps, 8 runs (16 to 28 atoms): 561 to 1,322 s each on 16 vCPUs (AMD EPYC).", "single points in VASP, in rev-vdW-DF2, optB88-vdW, BEEF-vdW, 5 runs (54 to 104 atoms): 932 to 3,103 s each on 32 vCPUs (AMD EPYC, Intel Xeon).", "single points in VASP, in rev-vdW-DF2, optB88-vdW, BEEF-vdW, 5 runs (16 to 28 atoms): 1,413 to 3,176 s each on 16 vCPUs (AMD EPYC, Intel Xeon).", "single points in VASP, in r²SCAN+rVV10, 6 runs (16 to 104 atoms): 1,083 to 4,011 s each on 32 vCPUs (AMD EPYC).", "single points in VASP, in rev-vdW-DF2, with spin, 3 runs (54 to 104 atoms): 700 to 1,435 s each on 32 vCPUs (AMD EPYC, Intel Xeon).", "search over packings with the learned potential PET-MAD-S and D3 (54 atoms): 401 s on 16 vCPUs (AMD EPYC)."]}